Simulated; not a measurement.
{"property": "segregation of a dopant, solute or vacancy to a planar fault", "host": "Mo", "host_structure": "bcc", "fault": "top of the slip by 1/2[1 -1 1] on (1 1 0)", "guest": "S on a site of Mo", "series": ["Guests on sites of Mo at the top of the slip by 1/2[1 -1 1] on (1 1 0) in bcc Mo"], "definition": "A segregation energy is that of the cell with the guest at a site, less that with it at the reference, 10.1 Å from the fault's middle. A negative one means that the fault binds the guest. The crystal has slipped by 0.50 of the vector, where its energy is highest, so a negative one lowers the barrier to slip.", "method": "r²SCAN, with plane waves and PAW, in a fixed periodic cell of 120 sites, in which the faults lie 22 Å apart and the guest 8.9 Å from its images. The learned potential PET-MAD, which knows no charge, relaxed 15 starts, with the guest or its neighbours pushed off each site. r²SCAN relaxed every atom, from each ideal site and from a form off it, keeping each start's symmetry, with each atomic plane's centre held sideways. The plane waves faded out smoothly about a cutoff of 450 eV, with Gaussian smearing of 0.2 eV, and energies are taken to zero width. It was relaxed on 4×3×1 k-points, and its energy is on 7×6×2 (generalised). The DFT code's search for lower electronic states ran on each final structure, on the coarser mesh, and included magnetic ones. PBEsol and RPBE repeated the main sites as single points on r²SCAN's structures, at 300 and 300 eV. The structures were scaled by 0.993 for PBEsol and 1.008 for RPBE, which brings the pure host to that functional's own volume. There is no spin–orbit coupling, and no vibration or temperature. Neighbours are listed out to 3.33 Å, or to 1.22 times the nearest one's distance if that is more.", "known_errors": "These segregation energies haven't been checked against measurements. Wider or longer cells, or denser k-meshes, moved the energies of ten substitutional solutes in nonmagnetic elemental metals by 0.005 eV (5%) on average, and at most by 0.02. Larger cells weren't tried in compounds. A search with three times the starts and no symmetry changed one of 13 cases drawn at random, none of them an interstitial, by over 0.01 eV. That was Ni in TiN, by 0.06, which can leave its site in several directions. A metal's expansion is an estimate, corrected by the finer mesh's stress and a guessed stiffness, and can differ by 0.05 Å from its relaxed structure's.", "doubts": ["Some of these results are doubtful; see the notes after them."], "segregation_energy_on_the_site_nearest_the_fault's_middle_eV": {"r2SCAN": -1.257, "PBEsol": -1.109, "RPBE": -1.085}, "agreement": "The methods agree on the sign. They span 0.172, or 15% of their mean size.", "sites": [{"height_ang": -1.21, "segregation_energy_eV": {"r2SCAN": -1.257, "PBEsol": -1.109, "RPBE": -1.085}, "r2SCAN": {"without_the_guest": {"neighbours_ang": "2 Mo at 2.723, 4 Mo at 2.729, 2 Mo at 2.787, 2 Mo at 3.145, 2 Mo at 3.151", "bader_charge_e": -0.01}, "neighbours_ang": "1 Mo at 2.551, 1 Mo at 2.564, 1 Mo at 2.643, 1 Mo at 2.657, 1 Mo at 2.705, 1 Mo at 2.768, 1 Mo at 2.791, 1 Mo at 2.802, 1 Mo at 3.063, 1 Mo at 3.131, 1 Mo at 3.228, 1 Mo at 3.271", "move_off_the_site_ang": 0.13, "bader_charge_e": -1.09, "segregation_on_the_coarser_mesh_eV": -1.311}}, {"height_ang": -3.44, "segregation_energy_eV": {"r2SCAN": -0.189, "PBEsol": -0.161, "RPBE": -0.188}, "r2SCAN": {"without_the_guest": {"neighbours_ang": "4 Mo at 2.723, 4 Mo at 2.729, 4 Mo at 3.146, 2 Mo at 3.151", "bader_charge_e": 0.0}, "neighbours_ang": "2 Mo at 2.454, 1 Mo at 2.693, 1 Mo at 2.698, 2 Mo at 2.724, 1 Mo at 3.001, 2 Mo at 3.018, 1 Mo at 3.023, 1 Mo at 3.220, 1 Mo at 3.225", "move_off_the_site_ang": 0.33, "bader_charge_e": -1.06, "segregation_on_the_coarser_mesh_eV": -0.242}}, {"height_ang": -5.66, "segregation_energy_eV": {"r2SCAN": -0.019}, "r2SCAN": {"without_the_guest": {"neighbours_ang": "2 Mo at 2.723, 6 Mo at 2.729, 2 Mo at 3.146, 4 Mo at 3.152", "bader_charge_e": 0.0}, "neighbours_ang": "1 Mo at 2.596, 1 Mo at 2.601, 2 Mo at 2.622, 1 Mo at 2.809, 2 Mo at 2.829, 1 Mo at 2.843, 1 Mo at 3.010, 1 Mo at 3.154, 1 Mo at 3.188, 2 Mo at 3.200, 1 Mo at 3.320", "move_off_the_site_ang": 0.18, "bader_charge_e": -1.06, "segregation_on_the_coarser_mesh_eV": -0.044}}, {"height_ang": -7.89, "segregation_energy_eV": {"r2SCAN": -0.028}, "r2SCAN": {"without_the_guest": {"neighbours_ang": "8 Mo at 2.729, 6 Mo at 3.151", "bader_charge_e": 0.0}, "neighbours_ang": "2 Mo at 2.598, 1 Mo at 2.670, 1 Mo at 2.675, 1 Mo at 2.752, 1 Mo at 2.760, 2 Mo at 2.841, 1 Mo at 3.052, 1 Mo at 3.114, 1 Mo at 3.192, 1 Mo at 3.200, 1 Mo at 3.236, 1 Mo at 3.288", "move_off_the_site_ang": 0.15, "bader_charge_e": -1.06, "segregation_on_the_coarser_mesh_eV": -0.044}}, {"height_ang": -10.11, "role": "the reference", "stands_at_eV": 0.0, "r2SCAN": {"without_the_guest": {"neighbours_ang": "8 Mo at 2.729, 6 Mo at 3.151", "bader_charge_e": 0.0}, "neighbours_ang": "1 Mo at 2.579, 1 Mo at 2.600, 1 Mo at 2.665, 1 Mo at 2.692, 1 Mo at 2.739, 1 Mo at 2.768, 1 Mo at 2.835, 1 Mo at 2.861, 1 Mo at 3.049, 1 Mo at 3.106, 1 Mo at 3.177, 1 Mo at 3.216, 1 Mo at 3.245, 1 Mo at 3.291", "move_off_the_site_ang": 0.16, "bader_charge_e": -1.06}}], "change_in_the_fault's_energy_for_each_percent_of_those_sites_mJ_per_m2": {"about": "It's an estimate for dilute guests spread at random, with no segregation. One part sums the energies on the 6 atomic planes of Mo nearest the fault, and is uncertain by about 3.8, from the reference alone. The other is from the fault's own stress, as each per cent changes the lattice by −0.069%, taken as alike along all axes.", "r2SCAN": -68.4, "its_parts": {"from_the_sites": -66.9, "from_the_lattice": -1.5}}, "relaxation_volume_at_the_reference_from_the_cell's_pressure_r2SCAN_ang3": -3.2, "clean_fault_r2SCAN": {"energy_mJ_per_m2": 1555, "expansion_along_the_normal_ang": 0.18, "volume_for_each_site_ang3": 15.77}, "perfect_crystal_r2SCAN": {"space_group": "Im-3m (229)", "unstrained_cell_to_which_the_indices_refer": {"a_ang": 3.151, "b_ang": 3.151, "c_ang": 3.151, "alpha": 90.0, "beta": 90.0, "gamma": 90.0}, "bulk_modulus_at_fixed_shape_and_sites_GPa": 272}, "structures_r2SCAN": {"about": "The atoms are those nearest the guest, in Å from it, with z along the fault's normal.", "cell_ang": [[7.277, -5.145, 0.0], [1.819, 10.291, 0.0], [0.455, -1.286, 22.457]], "at_a_height_of_-1.21_ang": ["S 0.000 0.000 0.000", "Mo -0.911 -1.229 -2.041", "Mo 0.846 1.320 -2.028", "Mo 0.856 -2.498 0.112", "Mo 2.654 0.043 0.118", "Mo -2.702 0.044 0.119", "Mo 1.285 0.002 2.452", "Mo -1.349 0.106 2.441", "Mo -0.924 2.643 0.113", "Mo 1.824 -1.259 -2.114", "Mo -1.876 1.361 -2.105", "Mo -1.905 -2.603 0.140", "Mo 1.823 2.712 0.139", "Mo -0.511 -2.584 2.572", "Mo 0.456 2.680 2.577", "Mo 2.239 -2.539 2.532", "Mo -0.029 0.050 -4.300", "Mo -2.294 2.634 2.529", "Mo -0.024 -3.806 -2.086", "Mo 3.605 1.337 -2.081", "Mo -3.664 -1.236 -2.082", "Mo 3.605 -2.526 0.121", "Mo -0.031 3.909 -2.090", "Mo 4.041 0.064 2.526", "Mo -3.213 -2.526 2.568", "Mo 3.161 2.615 2.567", "Mo 0.427 -1.230 4.739", "Mo -0.486 1.331 4.741"], "at_the_reference": ["S 0.000 0.000 0.000", "Mo 0.923 1.240 -2.064", "Mo -0.882 -1.316 -2.062", "Mo -0.882 2.511 0.147", "Mo -2.688 -0.041 0.147", "Mo 2.735 -0.042 0.144", "Mo 0.929 -2.603 0.145", "Mo 0.931 1.249 2.369", "Mo -0.890 -1.326 2.374", "Mo -1.821 1.261 -2.096", "Mo 1.863 -1.343 -2.091", "Mo 1.869 2.564 0.156", "Mo -1.816 -2.649 0.158", "Mo -1.802 1.249 2.392", "Mo 1.842 -1.328 2.382", "Mo 0.022 -0.040 -4.298", "Mo 0.020 3.816 -2.069", "Mo -3.613 -1.323 -2.070", "Mo 3.655 1.245 -2.071", "Mo 0.024 -3.894 -2.070", "Mo -3.615 2.529 0.153", "Mo 0.018 3.815 2.366", "Mo -3.613 -1.321 2.367", "Mo 3.657 1.242 2.367", "Mo 0.026 -3.894 2.366", "Mo 0.022 -0.039 4.596"]}, "notes_on_the_results": {"doubts": ["The two farthest sites differ by 0.028 eV, or 2% of the largest energy near the fault, so the reference is that uncertain."]}, "run_times": ["r²SCAN relaxation of the perfect crystal, in the DFT code (1 atoms): 13 s on 8 vCPUs (AMD EPYC).", "r²SCAN single points of the perfect crystal, in the DFT code (10 atoms): 82 s on 8 vCPUs (AMD EPYC).", "r²SCAN relaxations and single points along a slip, in the DFT code (10 atoms): 1,217 s on 16 vCPUs (AMD EPYC).", "a search of a guest's sites and forms on the learned potential PET-MAD (120 atoms): 64 s on 16 vCPUs (AMD EPYC).", "r²SCAN runs of the wide cell without a guest, in the DFT code, 2 runs (120 atoms): 400 to 1,211 s each on 16 vCPUs (AMD EPYC).", "r²SCAN relaxation and single point of a guest at one site, in the DFT code, 10 runs (120 atoms): 2,484 to 4,455 s each on 16 vCPUs (AMD EPYC, Intel Xeon).", "PBEsol search for the perfect crystal's volume, in the DFT code (1 atoms): 5 s on 8 vCPUs (AMD EPYC).", "PBEsol single points on r²SCAN's structures, in the DFT code, 3 runs (120 atoms): 536 to 755 s each on 16 vCPUs (AMD EPYC).", "RPBE search for the perfect crystal's volume, in the DFT code (1 atoms): 6 s on 8 vCPUs (AMD EPYC).", "RPBE single points on r²SCAN's structures, in the DFT code, 3 runs (120 atoms): 624 to 760 s each on 16 vCPUs (AMD EPYC, Intel Xeon)."]}